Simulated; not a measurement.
{"title": "Diffusion of Ru through Ti₅Si₃, as an interstitial", "series": ["Guests in Ti₅Si₃, between the sites", "Ru in silicides, between the sites"], "method": "Plane-wave PAW DFT in our DFT code, in a neutral periodic cell of the ideal crystal, of fixed size, at 0 K, with no zero-point energy or spin–orbit coupling. The learned potential PET-OMat-S 1.0 proposed starting structures, and gives none of the values. r²SCAN relaxed them with quicker settings: a 2×2×2 k-mesh, a smearing of 0.2 eV, coarser grids, larger cores for a host's late metals, and plane waves that fade out around 390 eV. r²SCAN's energies are single points at those structures, on a 5×5×5 mesh (interpolated from a coarser one) with that cutoff at 450 eV and a search for lower electronic and magnetic states, and are extrapolated from a smearing of 0.1 eV to none. PBEsol, RPBE and optB86b-vdW gave single points on the coarse mesh, with spin only where r²SCAN has moments and with those structures stretched to each one's own lattice, and take r²SCAN's correction for the mesh.", "search": "The potential found 14 forms and tried 67 paths between them. r²SCAN then made 18 relaxations, screened the saddles that could matter by single points, and made 10 climbing-image elastic bands, from bent starts. No saddle's vibrations were calculated. The search lets the guest push out a host atom that stays near, but adds no other defect to the ideal crystal. This is diffusion through the perfect lattice, while in a real film grain boundaries are often much faster.", "definitions": "The migration barrier is the highest saddle of the lowest path found on which the guest can travel without end, over the defect's lowest form. The highest saddle over the guest's own element is the solution energy plus the barrier. The guest comes from hexagonal close-packed Ru. A relaxation volume is by how much the defect would swell the crystal at a fixed shape (which the bulk modulus also assumes), and directions are on the conventional cell's three axes.", "known_errors": "Interstitials' barriers in compounds haven't been checked against measurements. In tests, a final mesh 1.6 times as dense moved 9 barriers by 0.01 eV on average (0.4% of their size, and 0.03 eV at most), and 21 vacancies' formation energies by 0.03 eV on average (1.4% of their size, and 0.13 eV at most). Cells of twice the size moved 14 barriers by 0.09 eV on average (3.0% of their size, and 0.39 eV at most), and 12 vacancies' formation energies by 0.07 eV on average (2.3% of their size, and 0.29 eV at most). VASP in our DFT code's place moved 7 barriers by 0.01 eV on average (0.3% of their size, and 0.02 eV at most), and 4 vacancies' formation energies by 0.01 eV on average (0.3% of their size, and 0.02 eV at most). The search can miss a lower path or form. Of 53 routes that a test searched again, twice as hard and with other potentials, 4 ended with a saddle or a resting form over 0.1 eV lower, and 2 with one that much higher, by up to 23% of the barrier. ", "host": {"name": "Ti₅Si₃", "structure": "Mn₅Si₃ type", "space_group": "P6_3/mcm (193)", "r²SCAN lattice constants, Å": [7.444, 7.444, 5.113], "r²SCAN bulk modulus, GPa": 148, "supercell": "144 sites, at least 12.89 Å from their images", "formation energy, eV per atom": {"r²SCAN": -0.81, "PBEsol": -0.84, "RPBE": -0.75, "optB86b-vdW": -0.78}, "r²SCAN chemical potentials, in eV from the pure elements'": {"Ti-rich": {"Ti": 0.0, "Si": -2.17}, "Si-rich": {"Ti": -1.3, "Si": 0.0}}}, "values": {"migration barrier, eV": {"r²SCAN": 0.45, "PBEsol": 0.42, "RPBE": 0.38, "optB86b-vdW": 0.38}, "solution energy, eV": {"r²SCAN": 1.08, "PBEsol": 1.11, "RPBE": 1.11, "optB86b-vdW": 1.02}, "highest saddle over the guest's own element, eV": {"r²SCAN": 1.54, "PBEsol": 1.53, "RPBE": 1.48, "optB86b-vdW": 1.4}, "directions": "That barrier is for travel along [0 0 1] or any equivalent.", "migration barrier in all three dimensions, eV": {"r²SCAN": 3.16, "PBEsol": 3.2, "RPBE": 2.92, "optB86b-vdW": 3.12}, "agreement": "r²SCAN, PBEsol, RPBE and optB86b-vdW put the migration barrier from 0.38 to 0.45 eV, a spread of 16% of r²SCAN's value."}, "rates": {"about": "Each is log₁₀ of a rate in s⁻¹, as ν exp(−E/kT) with that functional's energy. ν is 2.8 THz, the frequency in a sine-shaped well of the limiting hop's r²SCAN height, length and mass. That leaves out the entropy and the number of equivalent hops, which can add two or more decades, and an error of 0.1 eV is 0.75 decades at 400 °C.", "one interstitial's passages over the highest saddle": {"100 °C": {"r²SCAN": 6.4, "PBEsol": 6.8, "RPBE": 7.3, "optB86b-vdW": 7.3}, "400 °C": {"r²SCAN": 9.1, "PBEsol": 9.3, "RPBE": 9.6, "optB86b-vdW": 9.6}, "800 °C": {"r²SCAN": 10.3, "PBEsol": 10.5, "RPBE": 10.7, "optB86b-vdW": 10.6}}}, "the lowest form, in r²SCAN": {"form": "The guest lies off the sites, 1.86 Å from the nearest.", "guest's nearest atoms' distances, Å": {"Ti": [2.23, 2.23, 2.23]}, "guest's moment, μB": 0.0, "relaxation volume, Å³": 15.6, "atoms around the guest (x y z from it, Å)": "Ti -2.23 0.00 0.00; Ti 1.11 -1.93 0.00; Ti 1.12 1.93 0.00; Si -1.46 2.53 0.00; Si -1.46 -2.53 0.00; Si 2.92 0.00 0.00; Ti -0.92 1.59 -2.51; Ti -0.92 1.59 2.51; Ti -0.92 -1.60 -2.51; Ti 1.84 0.00 -2.51; Ti -0.92 -1.60 2.51; Ti 1.84 0.00 2.51"}, "the highest saddle, in r²SCAN": {"on a hop in which": "the guest moves 1.57 Å", "guest's nearest atoms' distances, Å": {"Ti": [2.35, 2.4, 2.4, 2.45, 2.45, 2.56], "Si": [2.97, 2.98]}, "guest's moment, μB": 0.0, "relaxation volume, Å³": 15.4, "atoms around the guest (x y z from it, Å)": "Ti 0.96 -1.66 1.36; Ti -2.13 0.27 1.06; Ti 0.84 1.99 1.06; Ti -1.11 -1.40 -1.66; Ti 1.78 0.27 -1.66; Ti -1.04 1.82 -1.46; Si -1.56 -2.28 1.07; Si 2.77 0.22 1.07; Si 1.33 -2.30 -1.53; Si -1.63 2.83 1.07; Si -3.11 0.24 -1.54; Si 1.36 2.81 -1.54"}, "path": {"about": "Energies here are r²SCAN's with the quicker settings, over form A, which is the lowest with the final ones. These hops can be repeated without end, and each round advances the guest by 2.56 Å along [0 0 1] on average.", "forms": {"A": {"energy, eV": 0.0, "form": "The guest lies off the sites, 1.86 Å from the nearest."}, "B": {"energy, eV": 0.31, "form": "The guest lies off the sites, 1.72 Å from the nearest."}}, "hops": [{"from": "A", "to": "B", "in which": "the guest moves 1.57 Å", "top, eV": 0.41}, {"from": "B", "to": "A", "in which": "the guest moves 1.57 Å", "top, eV": 0.41}]}, "run_times": ["r²SCAN relaxation of the perfect supercell, in our DFT code (144 atoms): 132 s on 16 vCPUs (AMD EPYC).", "r²SCAN single points at the full cutoff, on the fine mesh with a search for lower electronic states, and on the coarse mesh, in our DFT code, 4 runs (144 to 145 atoms): 1,451 to 2,107 s each on 32 vCPUs (AMD EPYC).", "single points in PBEsol, RPBE, optB86b-vdW, in our DFT code, 2 runs (144 to 145 atoms): 262 to 1,227 s each on 8 vCPUs (AMD EPYC).", "relaxations of a reference crystal or molecule in each functional, in our DFT code, 8 runs (2 to 16 atoms): 6 to 35 s each on 8 vCPUs (AMD EPYC).", "a search for forms and paths with the learned potential PET-OMat-S 1.0, which only proposes structures (145 atoms): 744 s on 8 vCPUs (AMD EPYC).", "a stretch of the search for the lowest path, which is many r²SCAN relaxations and elastic bands, in our DFT code, 4 runs (145 atoms): 1,256 to 3,982 s each on 16 vCPUs (AMD EPYC)."]}